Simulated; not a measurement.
{"material": "P6/mmm YSi₂(10-11) on Cmce P(010)", "family": "metals on semiconductors and insulators", "design": {"substrate": "P", "film": "YSi2 P6/mmm", "fit": 1}, "method": "One abrupt interface between two stoichiometric slabs in vacuum, at 0 K, with the film strained to the substrate. Indices are on the axes of each space group's standard setting. Each crystal was relaxed beforehand in r²SCAN+rVV10 in VASP. The learned potential PET-MAD ranked its faces and endings, and with D3 chose the arrangement, and but for magnetic metals and some other magnets set the film's thinning and inner displacements and each slab's far face, which DFT holds as they are. r²SCAN+rVV10 in our DFT code (PAW, 480 eV, dipole correction) relaxed up to 6 Å on each side of the interface, and the same atoms of each slab alone, for up to three pairs of endings. The values are those of the pair with the highest work of separation less the cost of its two cuts, which is the potential's less what the bare slabs gain in DFT. Band edges are those of the unstrained bulk crystals in HSE06, plus any spin–orbit shift from r²SCAN in VASP, lined up by the atoms' potentials in each slab's middle, and followed to the interface along any field there.", "check_against_measurements": {"summary": "The barriers were compared with published measurements on 249 pairs, whatever face was measured and with a pair's two barriers related by its measured gap, and were 0.45 eV off for electrons and 0.53 for holes (root mean square), with the largest misses on wide gaps. Their differences between two substrates under one metal beat predicting none, though for electrons only narrowly without the gaps of over 5 eV, but those between two metals on one substrate didn't: they were 0.44 eV off against 0.38, though 70% of those measured at 0.2 eV or more had the right sign. The works were compared with those of 62 pairs, mostly from liquid drops on ceramics or glass and then raised by 28% (the median by which the solid metals' calculated surface energies exceed their liquids' measured surface tensions), and were 0.76 J/m² too high on average, most of all on nitrides, SiC and diamond, and their differences were worse than predicting none (1.04 against 0.54 J/m²). The dipole is unchecked. Where two metals' barriers were calculated to differ by 0.65 eV or more, the measured difference was typically a third of that, so a ranking of metals is the calculation's, and may not hold in real contacts. The 25 electron barriers that were calculated at 0.6 eV or less, with 1.5 eV or more for holes, were 0.5 eV too low on average. About a fifth of the library was added after this comparison: most of its magnets, ordered alloys and semimetals, every crystal of over 24 atoms, and those with Pr, Nd or a noble gas. Eleven electron barriers with those metals, seven of them Cr's, were then 0.77 eV off, or 0.43 without Cr on BN, which was 2.2 eV too low. Three more were stopped unfinished.", "properties": {"electron barrier": {"bar": "missed, with an error in a change of substrate of 0.63 eV, against a bar of 0.40 and 1.31 for predicting no change", "least_change_taken_as_resolved": "0.65 eV"}, "hole barrier": {"bar": "missed, with an error in a change of substrate of 0.80 eV, against a bar of 0.40 and 1.71 for predicting no change", "least_change_taken_as_resolved": "0.8 eV"}}, "failed": {"a barrier's change between two metals on one substrate": "an error of 0.44 eV, against a bar of 0.40 and 0.38 for predicting no change", "work of separation": "an error in a change of 1.04 J/m², against a bar of 0.45 and 0.54 for predicting no change"}}, "known_limit": "Against measurements of liquid metals on crystals with a gap, this method's works of separation did worse than predicting no change. They are those of ideal, clean faces, and can be many times the measured ones, above all on diamond, SiC and nitrides. Our DFT code often warns that a k-mesh, which is shifted off Γ, lacks the crystal's symmetry. For 107 bulk crystals with that warning, the HSE06 gaps were within 0.1 eV of VASP's. Its effect on the slabs is untested.", "warnings": ["Nothing tests how far the two crystals would react in time, or whether this interface could be grown. Other faces, endings or oxygen contents can give very different values."], "caution": "Some of these results are doubtful; see the notes after them.", "substrate": {"formula": "P", "space_group": "Cmce", "lattice_lengths_A": [3.287, 10.659, 4.484], "face": "(010)", "cells_in_the_ending": 1, "outer_planes_before_relaxing": "P₂, P₂ at 2.1 Å", "hse06_gap_eV": 0.39, "r2scan_rvv10_gap_without_spin_orbit_coupling_eV": 0.01, "spin_orbit_coupling_included": false, "bare_ionisation_energy_eV": 4.66, "bare_electron_affinity_eV": 4.27}, "film": {"formula": "YSi2", "space_group": "P6/mmm", "lattice_lengths_A": [4.067, 4.067, 3.975], "face": "(10-11)", "cells_in_the_ending": 1, "outer_planes_before_relaxing": "Si, Y at 0.4 Å, Si at 0.9 Å, Si at 2.6 Å", "on_the_relaxed_bare_face": "each element's outermost atom lies at a depth of 0.0 Å for Si and 0.7 Å for Y", "note": "The lattice lengths are the unstrained crystal's, and the bare levels the strained film's.", "bare_work_function_eV": 4.13}, "fit": "5 cells of YSi₂(10-11) on 7 of P(010), with [11-2-3] along [10-1], in 103.2 Å² and 215 atoms; the film is strained by +0.2% and −4.7% in the plane and +1.9% along its normal", "values": {"electron_barrier_eV": 0.24, "hole_barrier_eV": 0.16, "work_of_separation_J_per_m2": 0.56, "shortest_distance_across_A": 2.55, "interface_dipole_eV": -0.38}, "standard_errors": {"electron_barrier_eV": 0.2, "hole_barrier_eV": 0.2, "interface_dipole_eV": 0.2}, "definitions": {"electron_barrier_eV": "The substrate's conduction edge less the Fermi level.", "hole_barrier_eV": "The Fermi level less the substrate's valence edge.", "work_of_separation_J_per_m2": "The energy to part the interface into two relaxed slabs, with the film still strained.", "shortest_distance_across_A": "The shortest distance between an atom of the substrate and one of the film.", "interface_dipole_eV": "How far joining raises the film's levels against the substrate's, from where a common vacuum level puts them.", "standard_errors": "Rough allowances for tied endings, a field in a slab, charge in r²SCAN's bands or a semimetal's gap on the k-mesh. They aren't statistical, and leave out the method's own error."}, "search": ["the learned potential PET-MAD, with D3's dispersion, relaxed 32 placings, and has a work of separation of 0.69 J/m² for this one", "P ends, before relaxing and in one cell of its face, in P₂, P₂ at 2.1 Å", "YSi₂ ends, before relaxing and in one cell of its face, in Si, Y at 0.4 Å, Si at 0.9 Å, Si at 2.6 Å"], "other_endings": [], "bonding": "shortest distance across 2.55 Å (Si–P, the film's atom first); contacts within 1.17 times their covalent radii and 0.7 Å of both atoms' shortest: Si–P 1.0 per nm² at 2.55 Å, Y–P 4.8 per nm² at 3.13–3.42 Å", "structure": {"cell_A": [[3.287, 4.484, 0.0], [-16.436, 8.967, 0.0], [0.0, 0.0, 51.2]], "symbols": "P P P P P P P P P P P P P P P P P P P P P P P P P P P P P P P P P P P P P P P P P P P P P P P P P P P P P P P P P P P P P P P P P P P P P P P P P P P P P P P P P P P P P P P P P P P P P P P P P P P P P P P P P P P P P P P P P P P P P P P P P P P P P P P P P P P P P P P P P P P P Si Y Si Si Y Si Si Y Si Si Y Si Si Y Si Si Y Si Si Y Si Si Y Si Si Y Si Si Y Si Si Y Si Si Y Si Si Y Si Si Y Si Si Y Si Si Y Si Si Y Si Si Y Si Si Y Si Si Y Si Si Y Si Si Y Si Si Y Si Si Y Si Si Y Si", "substrate_atoms": 140, "positions_from_the_learned_potential_A": [[-11.51, 10.86, 6.77], [-13.16, 9.4, 6.76], [-11.51, 11.64, 8.86], [-13.16, 13.1, 8.86], [-13.15, 10.82, 12.08], [-11.5, 9.35, 12.08], [-13.15, 11.6, 14.19], [-14.79, 8.58, 14.19], [-11.5, 10.82, 17.41], [-13.15, 9.35, 17.41], [-11.5, 11.6, 19.52], [-13.15, 13.06, 19.52], [-13.15, 10.82, 22.74], [-11.5, 9.35, 22.74], [-13.15, 11.6, 24.85], [-14.79, 8.58, 24.85], [-11.5, 10.73, 27.95], [-13.15, 9.28, 28.07], [-11.48, 11.45, 30.14], [-13.12, 12.95, 30.25], [-11.51, 6.38, 6.77], [-9.87, 9.4, 6.76], [-11.51, 7.16, 8.86], [-13.16, 8.62, 8.86], [-9.86, 10.82, 12.08], [-8.22, 9.35, 12.08], [-9.86, 11.6, 14.19], [-11.5, 8.58, 14.19], [-11.5, 6.34, 17.41], [-9.86, 9.35, 17.41], [-11.5, 7.11, 19.52], [-13.15, 8.58, 19.52], [-9.86, 10.82, 22.74], [-8.22, 9.35, 22.74], [-9.86, 11.6, 24.85], [-11.5, 8.58, 24.85], [-8.19, 10.72, 27.87], [-9.85, 9.26, 27.92], [-11.45, 6.98, 30.0], [-13.09, 8.42, 30.22], [-4.94, 6.38, 6.77], [-6.58, 4.92, 6.76], [-4.94, 7.16, 8.86], [-6.58, 8.62, 8.86], [-6.57, 6.34, 12.08], [-4.93, 4.87, 12.08], [-6.57, 7.11, 14.19], [-4.93, 8.58, 14.19], [-4.93, 6.34, 17.41], [-6.57, 4.87, 17.41], [-4.93, 7.11, 19.52], [-6.57, 8.58, 19.52], [-6.57, 6.34, 22.74], [-4.93, 4.87, 22.74], [-6.57, 7.11, 24.85], [-4.93, 8.58, 24.85], [-4.89, 6.24, 28.12], [-6.55, 4.81, 28.08], [-4.93, 7.05, 30.27], [-6.54, 8.6, 30.16], [-8.23, 6.38, 6.77], [-6.58, 9.4, 6.76], [-8.23, 7.16, 8.86], [-9.87, 8.62, 8.86], [-9.86, 6.34, 12.08], [-8.22, 4.87, 12.08], [-9.86, 7.11, 14.19], [-8.22, 8.58, 14.19], [-8.22, 6.34, 17.41], [-6.57, 9.35, 17.41], [-8.22, 7.11, 19.52], [-9.86, 8.58, 19.52], [-9.86, 6.34, 22.74], [-8.22, 4.87, 22.74], [-9.86, 7.11, 24.85], [-8.22, 8.58, 24.85], [-8.18, 6.28, 28.15], [-6.51, 9.27, 28.0], [-8.22, 7.18, 30.27], [-9.92, 8.58, 30.08], [-1.65, 6.38, 6.77], [-3.3, 4.92, 6.76], [-1.65, 7.16, 8.86], [-6.58, 4.14, 8.86], [-3.29, 6.34, 12.08], [-1.64, 4.87, 12.08], [-3.29, 7.11, 14.19], [-4.93, 4.1, 14.19], [-1.64, 6.34, 17.41], [-3.29, 4.87, 17.41], [-1.64, 7.11, 19.52], [-6.57, 4.1, 19.52], [-3.29, 6.34, 22.74], [-1.64, 4.87, 22.74], [-3.29, 7.11, 24.85], [-4.93, 4.1, 24.85], [-1.65, 6.21, 28.07], [-3.29, 4.76, 28.0], [-1.65, 6.92, 30.23], [-6.54, 4.0, 30.21], [-14.8, 10.86, 6.77], [-0.01, 0.44, 6.76], [1.64, 2.67, 8.86], [-0.01, 4.14, 8.86], [0.0, 1.85, 12.08], [-14.79, 9.35, 12.08], [0.0, 2.63, 14.19], [1.64, 4.1, 14.19], [-14.79, 10.82, 17.41], [0.0, 0.39, 17.41], [1.64, 2.63, 19.52], [0.0, 4.1, 19.52], [0.0, 1.85, 22.74], [-14.79, 9.35, 22.74], [0.0, 2.63, 24.85], [1.64, 4.1, 24.85], [-14.78, 10.75, 28.02], [0.04, 0.29, 28.1], [1.65, 2.51, 30.19], [-0.01, 4.0, 30.2], [-1.65, 1.89, 6.77], [-0.01, 4.92, 6.76], [-1.65, 2.67, 8.86], [-3.3, 4.14, 8.86], [-3.29, 1.85, 12.08], [1.64, 4.87, 12.08], [-3.29, 2.63, 14.19], [-1.64, 4.1, 14.19], [-1.64, 1.85, 17.41], [0.0, 4.87, 17.41], [-1.64, 2.63, 19.52], [-3.29, 4.1, 19.52], [-3.29, 1.85, 22.74], [1.64, 4.87, 22.74], [-3.29, 2.63, 24.85], [-1.64, 4.1, 24.85], [-1.62, 1.73, 28.02], [0.0, 4.76, 28.05], [-1.63, 2.44, 30.13], [-3.27, 3.9, 30.15], [-9.07, 5.83, 44.44], [-8.33, 8.72, 43.67], [-10.85, 7.06, 43.52], [-6.53, 7.48, 41.59], [-9.04, 5.85, 41.16], [-8.31, 8.68, 40.72], [-7.85, 10.15, 38.97], [-6.45, 7.6, 38.52], [-8.99, 5.94, 38.07], [-8.53, 7.39, 36.3], [-7.8, 10.2, 35.9], [-6.37, 7.66, 35.43], [-5.97, 9.06, 33.59], [-4.62, 6.5, 33.28], [-7.72, 10.28, 32.59], [-9.73, 11.22, 44.44], [-12.27, 9.61, 43.67], [-11.51, 12.44, 43.52], [-10.47, 8.37, 41.59], [-9.7, 11.24, 41.16], [-12.25, 9.58, 40.72], [-11.79, 11.05, 38.97], [-10.39, 8.49, 38.52], [-9.64, 11.32, 38.07], [-12.46, 8.29, 36.31], [-11.74, 11.1, 35.92], [-10.31, 8.58, 35.39], [-9.87, 9.96, 33.52], [-8.49, 7.37, 33.27], [-11.65, 11.19, 32.64], [-13.68, 12.11, 44.44], [0.22, 1.54, 43.67], [0.98, 4.37, 43.52], [-14.42, 9.27, 41.59], [-13.65, 12.13, 41.16], [0.24, 1.51, 40.72], [0.7, 2.98, 38.97], [-14.34, 9.39, 38.52], [-13.59, 12.22, 38.07], [-0.01, 0.23, 36.3], [0.75, 3.03, 35.9], [-14.27, 9.46, 35.43], [-13.8, 10.83, 33.59], [-12.45, 8.3, 33.29], [0.84, 3.09, 32.77], [-1.18, 4.04, 44.44], [-3.73, 2.44, 43.67], [-2.96, 5.27, 43.52], [-1.93, 1.2, 41.59], [-1.16, 4.06, 41.16], [-3.7, 2.4, 40.72], [-3.25, 3.87, 38.97], [-1.84, 1.32, 38.52], [-1.1, 4.15, 38.07], [-0.65, 5.58, 36.25], [-3.22, 3.91, 35.9], [-1.79, 1.41, 35.37], [-1.38, 2.83, 33.54], [0.04, 0.22, 33.27], [-3.12, 4.13, 32.59], [-5.13, 4.94, 44.44], [-4.38, 7.82, 43.67], [-6.9, 6.17, 43.52], [-2.58, 6.58, 41.59], [-5.1, 4.96, 41.16], [-4.36, 7.78, 40.72], [-7.19, 4.77, 38.97], [-2.5, 6.7, 38.52], [-5.04, 5.04, 38.07], [-4.57, 6.5, 36.32], [-7.12, 4.81, 35.91], [-2.43, 6.75, 35.34], [-5.28, 3.69, 33.53], [-0.57, 5.64, 32.94], [-7.08, 4.87, 32.59]], "relaxed_positions_A": [[-11.51, 10.86, 6.77], [-13.16, 9.4, 6.76], [-11.51, 11.64, 8.86], [-13.16, 13.1, 8.86], [-13.15, 10.82, 12.08], [-11.5, 9.35, 12.08], [-13.15, 11.6, 14.19], [-14.79, 8.58, 14.19], [-11.5, 10.82, 17.41], [-13.15, 9.35, 17.41], [-11.5, 11.6, 19.52], [-13.15, 13.06, 19.52], [-13.15, 10.82, 22.74], [-11.5, 9.35, 22.74], [-13.15, 11.6, 24.85], [-14.79, 8.58, 24.85], [-11.49, 10.76, 27.96], [-13.14, 9.31, 28.07], [-11.46, 11.47, 30.16], [-13.11, 12.98, 30.27], [-11.51, 6.38, 6.77], [-9.87, 9.4, 6.76], [-11.51, 7.16, 8.86], [-13.16, 8.62, 8.86], [-9.86, 10.82, 12.08], [-8.22, 9.35, 12.08], [-9.86, 11.6, 14.19], [-11.5, 8.58, 14.19], [-11.5, 6.34, 17.41], [-9.86, 9.35, 17.41], [-11.5, 7.11, 19.52], [-13.15, 8.58, 19.52], [-9.86, 10.82, 22.74], [-8.22, 9.35, 22.74], [-9.86, 11.6, 24.85], [-11.5, 8.58, 24.85], [-8.18, 10.71, 27.92], [-9.86, 9.27, 27.98], [-11.47, 6.98, 30.05], [-13.09, 8.46, 30.23], [-4.94, 6.38, 6.77], [-6.58, 4.92, 6.76], [-4.94, 7.16, 8.86], [-6.58, 8.62, 8.86], [-6.57, 6.34, 12.08], [-4.93, 4.87, 12.08], [-6.57, 7.11, 14.19], [-4.93, 8.58, 14.19], [-4.93, 6.34, 17.41], [-6.57, 4.87, 17.41], [-4.93, 7.11, 19.52], [-6.57, 8.58, 19.52], [-6.57, 6.34, 22.74], [-4.93, 4.87, 22.74], [-6.57, 7.11, 24.85], [-4.93, 8.58, 24.85], [-4.9, 6.25, 28.1], [-6.55, 4.8, 28.05], [-4.92, 7.03, 30.28], [-6.54, 8.58, 30.2], [-8.23, 6.38, 6.77], [-6.58, 9.4, 6.76], [-8.23, 7.16, 8.86], [-9.87, 8.62, 8.86], [-9.86, 6.34, 12.08], [-8.22, 4.87, 12.08], [-9.86, 7.11, 14.19], [-8.22, 8.58, 14.19], [-8.22, 6.34, 17.41], [-6.57, 9.35, 17.41], [-8.22, 7.11, 19.52], [-9.86, 8.58, 19.52], [-9.86, 6.34, 22.74], [-8.22, 4.87, 22.74], [-9.86, 7.11, 24.85], [-8.22, 8.58, 24.85], [-8.18, 6.26, 28.11], [-6.52, 9.26, 28.03], [-8.21, 7.13, 30.24], [-9.9, 8.56, 30.14], [-1.65, 6.38, 6.77], [-3.3, 4.92, 6.76], [-1.65, 7.16, 8.86], [-6.58, 4.14, 8.86], [-3.29, 6.34, 12.08], [-1.64, 4.87, 12.08], [-3.29, 7.11, 14.19], [-4.93, 4.1, 14.19], [-1.64, 6.34, 17.41], [-3.29, 4.87, 17.41], [-1.64, 7.11, 19.52], [-6.57, 4.1, 19.52], [-3.29, 6.34, 22.74], [-1.64, 4.87, 22.74], [-3.29, 7.11, 24.85], [-4.93, 4.1, 24.85], [-1.65, 6.22, 28.05], [-3.29, 4.76, 27.94], [-1.64, 6.91, 30.24], [-6.54, 4.0, 30.22], [-14.8, 10.86, 6.77], [-0.01, 0.44, 6.76], [1.64, 2.67, 8.86], [-0.01, 4.14, 8.86], [0.0, 1.85, 12.08], [-14.79, 9.35, 12.08], [0.0, 2.63, 14.19], [1.64, 4.1, 14.19], [-14.79, 10.82, 17.41], [0.0, 0.39, 17.41], [1.64, 2.63, 19.52], [0.0, 4.1, 19.52], [0.0, 1.85, 22.74], [-14.79, 9.35, 22.74], [0.0, 2.63, 24.85], [1.64, 4.1, 24.85], [-14.77, 10.78, 28.01], [0.06, 0.29, 28.1], [1.65, 2.55, 30.2], [-0.03, 4.01, 30.14], [-1.65, 1.89, 6.77], [-0.01, 4.92, 6.76], [-1.65, 2.67, 8.86], [-3.3, 4.14, 8.86], [-3.29, 1.85, 12.08], [1.64, 4.87, 12.08], [-3.29, 2.63, 14.19], [-1.64, 4.1, 14.19], [-1.64, 1.85, 17.41], [0.0, 4.87, 17.41], [-1.64, 2.63, 19.52], [-3.29, 4.1, 19.52], [-3.29, 1.85, 22.74], [1.64, 4.87, 22.74], [-3.29, 2.63, 24.85], [-1.64, 4.1, 24.85], [-1.62, 1.73, 28.01], [0.0, 4.74, 27.99], [-1.63, 2.46, 30.12], [-3.28, 3.92, 30.13], [-9.21, 5.87, 44.53], [-8.46, 8.76, 43.77], [-10.98, 7.1, 43.61], [-6.66, 7.52, 41.68], [-9.18, 5.89, 41.26], [-8.44, 8.72, 40.82], [-7.98, 10.19, 39.07], [-6.58, 7.63, 38.61], [-9.12, 5.98, 38.16], [-8.58, 7.39, 36.37], [-7.81, 10.22, 35.98], [-6.39, 7.65, 35.49], [-5.92, 9.04, 33.66], [-4.55, 6.51, 33.39], [-7.67, 10.27, 32.69], [-9.87, 11.25, 44.53], [-12.41, 9.65, 43.77], [-11.64, 12.48, 43.61], [-10.61, 8.41, 41.68], [-9.84, 11.27, 41.26], [-12.39, 9.61, 40.82], [-11.93, 11.08, 39.07], [-10.53, 8.53, 38.61], [-9.78, 11.36, 38.16], [-12.5, 8.27, 36.37], [-11.78, 11.12, 35.99], [-10.34, 8.6, 35.46], [-9.85, 9.92, 33.55], [-8.44, 7.38, 33.35], [-11.62, 11.2, 32.73], [-13.81, 12.15, 44.53], [0.08, 1.58, 43.77], [0.85, 4.41, 43.61], [-14.55, 9.31, 41.68], [-13.78, 12.17, 41.26], [0.1, 1.54, 40.82], [0.56, 3.01, 39.07], [-14.47, 9.43, 38.61], [-13.73, 12.25, 38.16], [-0.04, 0.21, 36.38], [0.7, 3.04, 36.0], [-14.3, 9.47, 35.51], [-13.8, 10.8, 33.63], [-12.41, 8.31, 33.36], [0.87, 3.1, 32.81], [-1.32, 4.08, 44.53], [-3.86, 2.48, 43.77], [-3.1, 5.31, 43.61], [-2.06, 1.24, 41.68], [-1.29, 4.1, 41.26], [-3.84, 2.44, 40.82], [-3.38, 3.91, 39.07], [-1.98, 1.36, 38.61], [-1.23, 4.18, 38.16], [-0.68, 5.58, 36.34], [-3.23, 3.94, 35.99], [-1.82, 1.4, 35.45], [-1.35, 2.77, 33.59], [0.07, 0.22, 33.37], [-3.1, 4.07, 32.67], [-5.26, 4.98, 44.53], [-4.52, 7.86, 43.77], [-7.04, 6.2, 43.61], [-2.72, 6.62, 41.68], [-5.24, 5.0, 41.26], [-4.5, 7.82, 40.82], [-7.33, 4.81, 39.07], [-2.64, 6.74, 38.61], [-5.18, 5.08, 38.16], [-4.61, 6.49, 36.4], [-7.17, 4.82, 36.0], [-2.45, 6.77, 35.46], [-5.26, 3.7, 33.64], [-0.58, 5.63, 33.23], [-7.03, 4.88, 32.65]], "largest_force_eV_per_A": 0.038}, "notes_on_the_results": {"warnings": ["r²SCAN all but closes P's gap, so its edges are less sure.", "The Fermi level has reached r²SCAN's own valence band, whose carriers hold it back, so the barriers are less sure. The edges are read just behind the relaxed atoms."]}, "run_times": ["structure search with the learned potential PET-MAD and D3 (215 atoms): 615 s on 16 vCPUs (AMD EPYC).", "r²SCAN+rVV10 potentials and edges of a bulk crystal in our DFT code (4 atoms): 6 s on 16 vCPUs (AMD EPYC).", "HSE06 band edges of a bulk crystal in our DFT code (4 atoms): 7 s on 16 vCPUs (AMD EPYC).", "r²SCAN+rVV10 relaxation of a slab in our DFT code, 3 runs (75 to 215 atoms): 109 to 578 s each on 16 vCPUs (AMD EPYC).", "r²SCAN+rVV10 single point of a slab in our DFT code, 3 runs (75 to 215 atoms): 41 to 266 s each on 16 vCPUs (AMD EPYC)."]}